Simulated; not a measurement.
{"series": "Ta in silicides, between the sites", "what_changes": "the host", "about": "These values are gathered from the members' own records, and the series may have further members that aren't given here. A pair of members is compared in the methods that have both. The methods disagree on it if two put it in opposite orders, each by more than any stated margin, and it's otherwise too close to tell if one is within that margin. Signs are counted likewise. A percentage is null where the mean size is within the margin. Agreement between methods doesn't show that they're right.", "quantities": [{"quantity": "the solution energy from the guest's element, in eV", "methods_and_checks": [{"for": ["C49 TiSi₂", "TiSi", "TiSi₂", "Ti₅Si₃", "CoSi₂", "NiSi₂", "Ni₂Si", "Ni₃Si", "ZrSi₂", "NbSi₂", "MoSi₂", "Mo₃Si", "CsCl-type RuSi", "RhSi", "Pd₂Si", "WSi₂", "IrSi"], "about": "Calculated in the DFT code at 0 K, at r²SCAN's structures, which began from a learned potential's search. The other methods are single points. These solution energies haven't been checked against measurements."}, {"for": ["VSi₂", "CoSi"], "about": "The other methods are single points. These solution energies haven't been checked against measurements."}], "members": [{"member": "C49 TiSi₂", "note": "In its lowest form the guest has taken a host atom's site, and pushed that atom out.", "r²SCAN": 4.71, "PBEsol": 4.83, "RPBE": 4.34, "optB86b-vdW": 4.51}, {"member": "TiSi", "note": "In its lowest form the guest has taken a host atom's site, and pushed that atom out.", "r²SCAN": 5.64, "PBEsol": 5.4, "RPBE": 5.24, "optB86b-vdW": 5.38}, {"member": "TiSi₂", "note": "In its lowest form the guest has taken a host atom's site, and pushed that atom out.", "r²SCAN": 2.64, "PBEsol": 2.93, "RPBE": 2.71, "optB86b-vdW": 2.7}, {"member": "Ti₅Si₃", "note": "In its lowest form the guest has taken a host atom's site, and pushed that atom out.", "r²SCAN": 3.05, "PBEsol": 2.76, "RPBE": 2.87, "optB86b-vdW": 2.75}, {"member": "VSi₂"}, {"member": "CoSi"}, {"member": "CoSi₂", "r²SCAN": 0.23, "PBEsol": 0.26, "RPBE": 0.24, "optB86b-vdW": 0.36}, {"member": "NiSi₂", "r²SCAN": 0.69, "PBEsol": 0.37, "RPBE": 0.38, "optB86b-vdW": 0.42}, {"member": "Ni₂Si", "note": "In its lowest form the guest has taken a host atom's site, and pushed that atom out. Its own record lists a doubt.", "r²SCAN": 3.8, "PBEsol": 3.98, "RPBE": 3.31, "optB86b-vdW": 3.57}, {"member": "Ni₃Si", "note": "In its lowest form the guest has taken a host atom's site, and pushed that atom out. A structure with a host atom further away lies about 0.1 eV lower, and isn't counted. Its own record lists a doubt.", "r²SCAN": 4.11, "PBEsol": 4.08, "RPBE": 3.44, "optB86b-vdW": 3.66}, {"member": "ZrSi₂", "r²SCAN": 2.61, "PBEsol": 2.96, "RPBE": 2.66, "optB86b-vdW": 2.79}, {"member": "NbSi₂", "note": "In its lowest form the guest has taken a host atom's site, and pushed that atom out.", "r²SCAN": 4.62, "PBEsol": 4.79, "RPBE": 4.59, "optB86b-vdW": 4.61}, {"member": "MoSi₂", "note": "In its lowest form the guest has taken a host atom's site, and pushed that atom out. Its own record lists a doubt.", "r²SCAN": 7.45, "PBEsol": 7.44, "RPBE": 7.0, "optB86b-vdW": 7.01}, {"member": "Mo₃Si", "note": "In its lowest form the guest has taken a host atom's site, and pushed that atom out.", "r²SCAN": 7.29, "PBEsol": 7.23, "RPBE": 6.65, "optB86b-vdW": 6.86}, {"member": "CsCl-type RuSi", "note": "In its lowest form the guest has taken a host atom's site, and pushed that atom out.", "r²SCAN": 7.04, "PBEsol": 7.07, "RPBE": 6.37, "optB86b-vdW": 6.46}, {"member": "RhSi", "note": "In its lowest form the guest has taken a host atom's site, and pushed that atom out.", "r²SCAN": 3.84, "PBEsol": 3.93, "RPBE": 3.52, "optB86b-vdW": 3.61}, {"member": "Pd₂Si", "r²SCAN": 1.41, "PBEsol": 1.52, "RPBE": 1.28, "optB86b-vdW": 1.41}, {"member": "WSi₂", "note": "In its lowest form the guest has taken a host atom's site, and pushed that atom out. Its own record lists a doubt.", "r²SCAN": 8.11, "PBEsol": 8.02, "RPBE": 7.56, "optB86b-vdW": 7.58}, {"member": "IrSi", "note": "In its lowest form the guest has taken a host atom's site, and pushed that atom out.", "r²SCAN": 2.08, "PBEsol": 2.39, "RPBE": 1.89, "optB86b-vdW": 1.98}]}, {"quantity": "the migration barrier as an interstitial, along the easiest direction, in eV", "methods_and_checks": [{"for": ["C49 TiSi₂", "TiSi", "TiSi₂", "Ti₅Si₃", "CoSi₂", "NiSi₂", "Ni₂Si", "Ni₃Si", "ZrSi₂", "NbSi₂", "MoSi₂", "Mo₃Si", "CsCl-type RuSi", "RhSi", "Pd₂Si", "WSi₂", "IrSi"], "about": "Calculated in the DFT code at 0 K, at r²SCAN's structures, which began from a learned potential's search. The other methods are single points. Interstitials' barriers in compounds haven't been checked against measurements."}, {"for": ["VSi₂", "CoSi"], "about": "The other methods are single points. Interstitials' barriers in compounds haven't been checked against measurements."}], "members": [{"member": "C49 TiSi₂", "note": "In its lowest form the guest has taken a host atom's site, and pushed that atom out.", "r²SCAN": 1.9, "PBEsol": 1.92, "RPBE": 1.91, "optB86b-vdW": 2.0}, {"member": "TiSi", "note": "In its lowest form the guest has taken a host atom's site, and pushed that atom out.", "r²SCAN": 1.75, "PBEsol": 1.71, "RPBE": 1.71, "optB86b-vdW": 1.64}, {"member": "TiSi₂", "note": "In its lowest form the guest has taken a host atom's site, and pushed that atom out.", "r²SCAN": 1.64, "PBEsol": 1.61, "RPBE": 1.49, "optB86b-vdW": 1.55}, {"member": "Ti₅Si₃", "note": "In its lowest form the guest has taken a host atom's site, and pushed that atom out.", "r²SCAN": 1.17, "PBEsol": 1.09, "RPBE": 1.17, "optB86b-vdW": 1.02}, {"member": "VSi₂"}, {"member": "CoSi"}, {"member": "CoSi₂", "r²SCAN": 3.06, "PBEsol": 2.85, "RPBE": 2.8, "optB86b-vdW": 2.86}, {"member": "NiSi₂", "note": "Its own record lists a doubt.", "r²SCAN": 5.37, "PBEsol": 5.12, "RPBE": 4.68, "optB86b-vdW": 4.83}, {"member": "Ni₂Si", "note": "In its lowest form the guest has taken a host atom's site, and pushed that atom out. Its own record lists a doubt.", "r²SCAN": 1.85, "PBEsol": 1.71, "RPBE": 1.68, "optB86b-vdW": 1.65}, {"member": "Ni₃Si", "note": "In its lowest form the guest has taken a host atom's site, and pushed that atom out. A structure with a host atom further away lies about 0.1 eV lower, and isn't counted. Its own record lists a doubt.", "r²SCAN": 2.16, "PBEsol": 2.15, "RPBE": 1.87, "optB86b-vdW": 1.95}, {"member": "ZrSi₂", "r²SCAN": 2.11, "PBEsol": 1.83, "RPBE": 1.95, "optB86b-vdW": 2.01}, {"member": "NbSi₂", "note": "In its lowest form the guest has taken a host atom's site, and pushed that atom out.", "r²SCAN": 1.0, "PBEsol": 0.88, "RPBE": 0.85, "optB86b-vdW": 0.86}, {"member": "MoSi₂", "note": "In its lowest form the guest has taken a host atom's site, and pushed that atom out. Its own record lists a doubt.", "r²SCAN": 1.59, "PBEsol": 1.51, "RPBE": 1.59, "optB86b-vdW": 1.55}, {"member": "Mo₃Si", "note": "In its lowest form the guest has taken a host atom's site, and pushed that atom out.", "r²SCAN": 2.11, "PBEsol": 1.99, "RPBE": 2.06, "optB86b-vdW": 1.97}, {"member": "CsCl-type RuSi", "note": "In its lowest form the guest has taken a host atom's site, and pushed that atom out. Its own record lists a doubt.", "r²SCAN": 2.73, "PBEsol": 2.58, "RPBE": 2.47, "optB86b-vdW": 2.52}, {"member": "RhSi", "note": "In its lowest form the guest has taken a host atom's site, and pushed that atom out.", "r²SCAN": 1.16, "PBEsol": 1.39, "RPBE": 1.12, "optB86b-vdW": 1.15}, {"member": "Pd₂Si", "r²SCAN": 2.38, "PBEsol": 2.59, "RPBE": 2.15, "optB86b-vdW": 2.42}, {"member": "WSi₂", "note": "In its lowest form the guest has taken a host atom's site, and pushed that atom out. Its own record lists a doubt.", "r²SCAN": 1.93, "PBEsol": 1.82, "RPBE": 1.91, "optB86b-vdW": 1.86}, {"member": "IrSi", "note": "In its lowest form the guest has taken a host atom's site, and pushed that atom out.", "r²SCAN": 1.59, "PBEsol": 1.57, "RPBE": 1.52, "optB86b-vdW": 1.53}]}]}